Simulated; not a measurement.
{"material": "Pm-3m ErMg(100) on Pa-3 PtP₂(100)", "family": "metals on semiconductors and insulators", "design": {"substrate": "PtP2", "film": "ErMg", "fit": 1}, "method": "One abrupt interface between two stoichiometric slabs in vacuum, at 0 K, with the film strained to the substrate. Indices are on the axes of each space group's standard setting. Each crystal was relaxed beforehand in r²SCAN+rVV10 in VASP. The learned potential PET-MAD ranked its faces and endings, and with D3 chose the arrangement, and but for magnetic metals and some other magnets set the film's thinning and inner displacements and each slab's far face, which DFT holds as they are. r²SCAN+rVV10 in our DFT code (PAW, 480 eV, dipole correction) relaxed up to 6 Å on each side of the interface, and the same atoms of each slab alone, for up to three pairs of endings. The values are those of the pair with the highest work of separation less the cost of its two cuts, which is the potential's less what the bare slabs gain in DFT. Band edges are those of the unstrained bulk crystals in HSE06, plus any spin–orbit shift from r²SCAN in VASP, lined up by the atoms' potentials in each slab's middle, and followed to the interface along any field there.", "check_against_measurements": {"summary": "The barriers were compared with published measurements on 249 pairs, whatever face was measured and with a pair's two barriers related by its measured gap, and were 0.45 eV off for electrons and 0.53 for holes (root mean square), with the largest misses on wide gaps. Their differences between two substrates under one metal beat predicting none, though for electrons only narrowly without the gaps of over 5 eV, but those between two metals on one substrate didn't: they were 0.44 eV off against 0.38, though 70% of those measured at 0.2 eV or more had the right sign. The works were compared with those of 62 pairs, mostly from liquid drops on ceramics or glass and then raised by 28% (the median by which the solid metals' calculated surface energies exceed their liquids' measured surface tensions), and were 0.76 J/m² too high on average, most of all on nitrides, SiC and diamond, and their differences were worse than predicting none (1.04 against 0.54 J/m²). The dipole is unchecked. Where two metals' barriers were calculated to differ by 0.65 eV or more, the measured difference was typically a third of that, so a ranking of metals is the calculation's, and may not hold in real contacts. The 25 electron barriers that were calculated at 0.6 eV or less, with 1.5 eV or more for holes, were 0.5 eV too low on average. About a fifth of the library was added after this comparison: most of its magnets, ordered alloys and semimetals, every crystal of over 24 atoms, and those with Pr, Nd or a noble gas. Eleven electron barriers with those metals, seven of them Cr's, were then 0.77 eV off, or 0.43 without Cr on BN, which was 2.2 eV too low. Three more were stopped unfinished.", "properties": {"electron barrier": {"bar": "missed, with an error in a change of substrate of 0.63 eV, against a bar of 0.40 and 1.31 for predicting no change", "least_change_taken_as_resolved": "0.65 eV"}, "hole barrier": {"bar": "missed, with an error in a change of substrate of 0.80 eV, against a bar of 0.40 and 1.71 for predicting no change", "least_change_taken_as_resolved": "0.8 eV"}}, "failed": {"a barrier's change between two metals on one substrate": "an error of 0.44 eV, against a bar of 0.40 and 0.38 for predicting no change", "work of separation": "an error in a change of 1.04 J/m², against a bar of 0.45 and 0.54 for predicting no change"}}, "known_limit": "Against measurements of liquid metals on crystals with a gap, this method's works of separation did worse than predicting no change. They are those of ideal, clean faces, and can be many times the measured ones, above all on diamond, SiC and nitrides. Where our DFT code holds a lanthanide's 4f shell in the core, it uses pslibrary's PAW files with an added f projector. That projector was set by agreement with VASP, so a repeat in VASP isn't wholly independent.", "warnings": ["The 4f electrons of Er are held in the core, as for a trivalent atom, by pslibrary's PAW files with an added f projector that was set by agreement with VASP.", "Nothing tests how far the two crystals would react in time, or whether this interface could be grown. Other faces, endings or oxygen contents can give very different values."], "caution": "Some of these results are doubtful; see the notes after them.", "substrate": {"formula": "PtP2", "space_group": "Pa-3", "lattice_lengths_A": [5.713, 5.713, 5.713], "face": "(100)", "cells_in_the_ending": 1, "outer_planes_before_relaxing": "P₂, Pt₂ at 0.6 Å, P₂ at 1.3 Å, P₂ at 2.9 Å", "on_the_relaxed_bare_face": "each element's outermost atom lies at a depth of 0.0 Å for P and 0.7 Å for Pt", "hse06_gap_eV": 1.76, "r2scan_rvv10_gap_without_spin_orbit_coupling_eV": 1.41, "spin_orbit_coupling_included": true, "bare_ionisation_energy_eV": 6.12, "bare_electron_affinity_eV": 4.36}, "film": {"formula": "ErMg", "space_group": "Pm-3m", "lattice_lengths_A": [3.749, 3.749, 3.749], "face": "(100)", "cells_in_the_ending": 1, "outer_planes_before_relaxing": "Er, Mg at 1.9 Å", "on_the_relaxed_bare_face": "each element's outermost atom lies at a depth of 0.0 Å for Er and 1.9 Å for Mg", "note": "The lattice lengths are the unstrained crystal's, and the bare levels the strained film's.", "bare_work_function_eV": 3.08}, "fit": "5 cells of ErMg(100) on 2 of PtP₂(100), with [02-1] along [011], in 65.3 Å² and 136 atoms; the film is strained by −3.6% and −3.6% in the plane and +5.2% along its normal", "values": {"electron_barrier_eV": 1.05, "hole_barrier_eV": 0.71, "work_of_separation_J_per_m2": 3.49, "shortest_distance_across_A": 2.57, "interface_dipole_eV": -2.33}, "standard_errors": {}, "definitions": {"electron_barrier_eV": "The substrate's conduction edge less the Fermi level.", "hole_barrier_eV": "The Fermi level less the substrate's valence edge.", "work_of_separation_J_per_m2": "The energy to part the interface into two relaxed slabs, with the film still strained.", "shortest_distance_across_A": "The shortest distance between an atom of the substrate and one of the film.", "interface_dipole_eV": "How far joining raises the film's levels against the substrate's, from where a common vacuum level puts them."}, "search": ["the learned potential PET-MAD, with D3's dispersion, relaxed 32 placings of 2 pairs of endings, and has a work of separation of 3.54 J/m² for this one", "PtP₂ ends, before relaxing and in one cell of its face, in P₂, Pt₂ at 0.6 Å, P₂ at 1.3 Å, P₂ at 2.9 Å", "ErMg ends, before relaxing and in one cell of its face, in Er, Mg at 1.9 Å", "the potential has no spin, and was given Y in place of Er"], "other_endings": ["in the same DFT with ErMg ending in Mg, Er at 1.9 Å, which ranks 1.27 J/m² behind: electron barrier 0.94 eV, hole barrier 0.82 eV, dipole −1.86 eV and work of separation 2.26 J/m², with a bare work function of 3.45 eV for ErMg and Mg–P nearest across (its joined cell's furthest atom, of Mg, moved 1.22 Å; less sure, for states deep in a bare slab's gap and a rearranged joined cell)"], "bonding": "shortest distance across 2.57 Å (Er–P, the film's atom first); contacts within 1.17 times their covalent radii and 0.7 Å of both atoms' shortest: Er–P 16.9 per nm² at 2.57–3.13 Å, Er–Pt 9.2 per nm² at 2.86–3.19 Å", "structure": {"cell_A": [[5.713, 5.713, 0.0], [-5.713, 5.713, 0.0], [0.0, 0.0, 51.2]], "symbols": "P P Pt Pt P P P P Pt Pt P P P P Pt Pt P P P P Pt Pt P P P P Pt Pt P P P P Pt Pt P P P P Pt Pt P P P P Pt Pt P P P P Pt Pt P P P P Pt Pt P P P P Pt Pt P P P P Pt Pt P P P P Pt Pt P P P P Pt Pt P P P P Pt Pt P P P P Pt Pt P P Mg Er Mg Er Mg Er Mg Er Mg Er Mg Er Mg Er Mg Er Mg Er Mg Er Mg Er Mg Er Mg Er Mg Er Mg Er Mg Er Mg Er Mg Er Mg Er Mg Er", "substrate_atoms": 96, "positions_from_the_learned_potential_A": [[3.55, 3.59, 6.89], [-0.69, 6.44, 6.88], [-0.04, 2.86, 7.56], [-2.81, 5.72, 7.57], [2.22, 2.24, 7.99], [0.63, 5.1, 7.99], [3.49, 5.07, 9.71], [-0.63, 7.93, 9.71], [-5.71, 5.71, 10.32], [-2.86, 8.56, 10.32], [-3.49, 6.35, 10.93], [0.64, 3.49, 10.93], [3.48, 3.48, 12.53], [-0.63, 6.34, 12.53], [0.0, 2.86, 13.16], [-2.86, 5.71, 13.16], [2.23, 2.23, 13.79], [0.63, 5.08, 13.79], [3.48, 5.08, 15.39], [-0.63, 7.94, 15.39], [0.0, 0.0, 16.02], [-2.86, 8.57, 16.02], [-3.48, 6.34, 16.65], [0.63, 3.48, 16.65], [3.48, 3.48, 18.25], [-0.63, 6.34, 18.25], [0.0, 2.86, 18.87], [-2.86, 5.71, 18.87], [2.23, 2.23, 19.5], [0.63, 5.08, 19.5], [3.48, 5.08, 21.1], [-0.63, 7.94, 21.1], [0.0, 0.0, 21.73], [-2.86, 8.57, 21.73], [-3.48, 6.34, 22.36], [0.63, 3.48, 22.36], [3.49, 3.5, 23.96], [-0.63, 6.35, 23.96], [-0.0, 2.86, 24.57], [-2.85, 5.72, 24.57], [2.22, 2.23, 25.19], [0.64, 5.09, 25.19], [3.47, 5.11, 26.89], [-0.63, 7.96, 26.93], [5.69, 5.73, 27.38], [2.82, 2.88, 27.46], [-3.61, 6.41, 27.95], [0.64, 3.59, 28.01], [-2.16, 3.59, 6.89], [-0.69, 0.73, 6.88], [-0.04, 8.57, 7.56], [2.9, 5.72, 7.57], [2.22, 7.95, 7.99], [-5.08, 5.1, 7.99], [-2.22, 5.07, 9.71], [-0.63, 2.22, 9.71], [0.0, 5.71, 10.32], [2.85, 8.56, 10.32], [2.22, 6.35, 10.93], [0.64, 9.2, 10.93], [-2.23, 3.48, 12.53], [-0.63, 0.63, 12.53], [0.0, 8.57, 13.16], [2.86, 5.71, 13.16], [2.23, 7.94, 13.79], [0.63, 10.8, 13.79], [-2.23, 5.08, 15.39], [-0.63, 2.23, 15.39], [0.0, 5.71, 16.02], [2.86, 8.57, 16.02], [2.23, 6.34, 16.65], [0.63, 9.2, 16.65], [-2.23, 3.48, 18.25], [-0.63, 0.63, 18.25], [0.0, 8.57, 18.87], [2.86, 5.71, 18.87], [2.23, 7.94, 19.5], [0.63, 10.8, 19.5], [-2.23, 5.08, 21.1], [-0.63, 2.23, 21.1], [0.0, 5.71, 21.73], [2.86, 8.57, 21.73], [2.23, 6.34, 22.36], [0.63, 9.2, 22.36], [-2.22, 3.5, 23.94], [-0.63, 0.64, 23.95], [-0.01, 8.58, 24.57], [2.86, 5.71, 24.57], [2.22, 7.94, 25.16], [0.63, 10.8, 25.16], [-2.21, 5.1, 26.87], [-0.65, 2.24, 26.86], [0.01, 5.75, 27.44], [-2.84, 2.89, 27.38], [2.2, 6.43, 28.09], [0.74, 9.29, 28.02], [-4.41, 5.0, 44.32], [0.16, 1.57, 42.23], [-4.41, 5.0, 40.19], [0.16, 1.57, 38.17], [-4.41, 5.0, 36.19], [0.2, 1.61, 34.17], [-4.43, 5.04, 32.09], [0.3, 1.64, 29.92], [-0.98, 3.86, 44.32], [-2.12, 6.14, 42.23], [-0.98, 3.86, 40.19], [-2.12, 6.14, 38.17], [-0.98, 3.86, 36.19], [-2.12, 6.1, 34.2], [-1.07, 3.79, 32.12], [-1.82, 6.05, 29.82], [0.16, 7.28, 44.32], [-0.98, 9.57, 42.23], [0.17, 7.28, 40.19], [-0.98, 9.57, 38.17], [0.16, 7.29, 36.19], [-0.99, 9.6, 34.21], [-0.02, 7.39, 32.13], [-1.25, 9.75, 29.7], [3.59, 6.14, 44.32], [2.45, 8.43, 42.23], [3.59, 6.14, 40.19], [2.45, 8.43, 38.17], [3.59, 6.14, 36.19], [2.41, 8.4, 34.15], [3.76, 6.15, 32.14], [2.29, 8.31, 30.23], [2.45, 2.71, 44.32], [1.31, 5.0, 42.23], [2.45, 2.71, 40.19], [1.31, 5.0, 38.17], [2.45, 2.72, 36.19], [1.31, 5.02, 34.09], [2.58, 2.6, 32.11], [1.28, 4.97, 30.31]], "relaxed_positions_A": [[3.55, 3.59, 6.89], [-0.69, 6.44, 6.88], [-0.04, 2.86, 7.56], [-2.81, 5.72, 7.57], [2.22, 2.24, 7.99], [0.63, 5.1, 7.99], [3.49, 5.07, 9.71], [-0.63, 7.93, 9.71], [-5.71, 5.71, 10.32], [-2.86, 8.56, 10.32], [-3.49, 6.35, 10.93], [0.64, 3.49, 10.93], [3.48, 3.48, 12.53], [-0.63, 6.34, 12.53], [0.0, 2.86, 13.16], [-2.86, 5.71, 13.16], [2.23, 2.23, 13.79], [0.63, 5.08, 13.79], [3.48, 5.08, 15.39], [-0.63, 7.94, 15.39], [0.0, 0.0, 16.02], [-2.86, 8.57, 16.02], [-3.48, 6.34, 16.65], [0.63, 3.48, 16.65], [3.48, 3.48, 18.25], [-0.63, 6.34, 18.25], [0.0, 2.86, 18.87], [-2.86, 5.71, 18.87], [2.23, 2.23, 19.5], [0.63, 5.08, 19.5], [3.48, 5.08, 21.1], [-0.63, 7.94, 21.1], [0.0, 0.0, 21.73], [-2.86, 8.57, 21.73], [-3.48, 6.34, 22.36], [0.63, 3.48, 22.36], [3.48, 3.49, 23.97], [-0.62, 6.35, 23.96], [0.0, 2.86, 24.57], [-2.85, 5.72, 24.57], [2.23, 2.23, 25.21], [0.64, 5.09, 25.18], [3.46, 5.12, 26.9], [-0.61, 7.98, 26.93], [5.67, 5.74, 27.43], [2.84, 2.89, 27.5], [-3.62, 6.41, 27.99], [0.64, 3.59, 28.02], [-2.16, 3.59, 6.89], [-0.69, 0.73, 6.88], [-0.04, 8.57, 7.56], [2.9, 5.72, 7.57], [2.22, 7.95, 7.99], [-5.08, 5.1, 7.99], [-2.22, 5.07, 9.71], [-0.63, 2.22, 9.71], [0.0, 5.71, 10.32], [2.85, 8.56, 10.32], [2.22, 6.35, 10.93], [0.64, 9.2, 10.93], [-2.23, 3.48, 12.53], [-0.63, 0.63, 12.53], [0.0, 8.57, 13.16], [2.86, 5.71, 13.16], [2.23, 7.94, 13.79], [0.63, 10.8, 13.79], [-2.23, 5.08, 15.39], [-0.63, 2.23, 15.39], [0.0, 5.71, 16.02], [2.86, 8.57, 16.02], [2.23, 6.34, 16.65], [0.63, 9.2, 16.65], [-2.23, 3.48, 18.25], [-0.63, 0.63, 18.25], [0.0, 8.57, 18.87], [2.86, 5.71, 18.87], [2.23, 7.94, 19.5], [0.63, 10.8, 19.5], [-2.23, 5.08, 21.1], [-0.63, 2.23, 21.1], [0.0, 5.71, 21.73], [2.86, 8.57, 21.73], [2.23, 6.34, 22.36], [0.63, 9.2, 22.36], [-2.23, 3.49, 23.95], [-0.63, 0.63, 23.95], [-0.01, 8.58, 24.58], [2.86, 5.71, 24.57], [2.22, 7.94, 25.18], [0.63, 10.79, 25.17], [-2.21, 5.12, 26.88], [-0.66, 2.26, 26.87], [0.02, 5.77, 27.47], [-2.82, 2.92, 27.44], [2.21, 6.44, 28.11], [0.74, 9.3, 28.05], [-4.41, 5.01, 44.27], [0.16, 1.58, 42.19], [-4.41, 5.01, 40.14], [0.16, 1.58, 38.12], [-4.41, 5.01, 36.15], [0.18, 1.62, 34.23], [-4.41, 5.08, 32.13], [0.19, 1.65, 29.81], [-0.98, 3.86, 44.27], [-2.12, 6.15, 42.19], [-0.98, 3.86, 40.14], [-2.13, 6.15, 38.12], [-0.98, 3.86, 36.15], [-2.14, 6.11, 34.29], [-1.08, 3.85, 32.14], [-1.74, 6.12, 29.72], [0.16, 7.29, 44.27], [-0.98, 9.58, 42.19], [0.16, 7.29, 40.14], [-0.98, 9.58, 38.12], [0.16, 7.29, 36.15], [-0.97, 9.59, 34.27], [-0.01, 7.35, 32.17], [-1.26, 9.81, 29.65], [3.59, 6.15, 44.27], [2.45, 8.43, 42.19], [3.59, 6.15, 40.14], [2.44, 8.43, 38.12], [3.59, 6.15, 36.15], [2.41, 8.4, 34.21], [3.72, 6.14, 32.16], [2.26, 8.29, 30.2], [2.45, 2.72, 44.27], [1.3, 5.01, 42.19], [2.45, 2.72, 40.14], [1.3, 5.01, 38.12], [2.44, 2.72, 36.15], [1.31, 5.01, 34.13], [2.56, 2.6, 32.13], [1.29, 4.96, 30.27]], "largest_force_eV_per_A": 0.052}, "notes_on_the_results": {"warnings": ["Alone, the slab of PtP₂ has states deep in its gap, as a face that isn't fully reconstructed does. Its bare levels, the dipole and the work may therefore be far from a real surface's, and so may the line-up where the crystals hardly bond."]}, "run_times": ["structure search with the learned potential PET-MAD and D3 (136 atoms): 324 s on 16 vCPUs (AMD EPYC).", "r²SCAN+rVV10 potentials and edges of a bulk crystal in our DFT code (12 atoms): 4 s on 16 vCPUs (AMD EPYC).", "HSE06 band edges of a bulk crystal in our DFT code (12 atoms): 7 s on 16 vCPUs (AMD EPYC).", "r²SCAN+rVV10 relaxation of a slab in our DFT code, 5 runs (40 to 136 atoms): 34 to 229 s each on 16 vCPUs (AMD EPYC, Intel Xeon).", "r²SCAN+rVV10 single point of a slab in our DFT code, 5 runs (40 to 136 atoms): 16 to 650 s each on 16 vCPUs (AMD EPYC)."]}